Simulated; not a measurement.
{"material": "P6₃/mmc BaAgSb(11-20) on Pnnm RuAs₂(101)", "family": "junctions of semiconductors and insulators", "design": {"substrate": "RuAs2", "film": "BaAgSb", "fit": 1}, "method": "One abrupt interface between two stoichiometric slabs in vacuum, at 0 K, with the film strained to the substrate. Each crystal was relaxed beforehand in r²SCAN+rVV10 in VASP. The learned potential PET-MAD ranked its faces and endings, and with D3 chose the arrangement, and but for a ferromagnet set the film's thinning and inner displacements and each slab's far face, which DFT holds as they are. r²SCAN+rVV10 in our DFT code (PAW, 480 eV, dipole correction) relaxed up to 6 Å on each side of the interface, and the same atoms of each slab alone, for up to three pairs of endings. The values are those of the pair with the highest work of separation less what its two cuts cost in the potential. Band edges are those of the unstrained bulk crystals in HSE06, plus any spin–orbit shift from r²SCAN in VASP, lined up by the atoms' potentials in each slab's middle, and followed to the interface along any field there.", "check_against_measurements": {"summary": "The valence offsets were compared with published measurements on 103 pairs, whatever face was measured, and the conduction offsets on 40, many of them derived from measured gaps. They were 0.91 and 0.93 eV off (root mean square). Half of the valence offsets were within 0.38 eV, but 19 missed by over 1 eV, and the worst by 3.9 eV. Sorted afterwards, those with a face that is said to be made neutral by a partly filled plane, or with a warning of a field, did no better than predicting no change, and those with a gap of over 6 eV were about 1.2 eV off. The work and the dipole are unchecked. About a fifth of the library was added after this comparison: most of its magnets, ordered alloys and semimetals, every crystal of over 24 atoms, and those with Pr, Nd or a noble gas.", "properties": {"valence offset": {"bar": "missed, with a mean error in a change of 0.92 eV, against a bar of 0.35 and 1.76 for predicting no change", "least_change_taken_as_resolved": "0.95 eV"}, "conduction offset": {"bar": "missed, with a mean error in a change of 0.70 eV, against a bar of 0.35 and 1.42 for predicting no change", "least_change_taken_as_resolved": "0.95 eV"}}}, "warnings": ["Nothing tests whether the two crystals would react, or whether this interface could be grown. Other faces, endings or oxygen contents can give very different values."], "caution": "Some of these results are doubtful; see the notes after them.", "substrate": {"formula": "RuAs2", "space_group": "Pnnm", "lattice_lengths_A": [5.427, 6.193, 2.992], "face": "(101)", "cells_in_the_ending": 1, "outer_planes_before_relaxing": "As₂, Ru₂ at 0.4 Å, As₂ at 0.9 Å, As₂ at 2.6 Å", "hse06_gap_eV": 1.0, "spin_orbit_coupling_included": true, "bare_ionisation_energy_eV": 5.3, "bare_electron_affinity_eV": 4.31}, "film": {"formula": "BaAgSb", "space_group": "P6_3/mmc", "lattice_lengths_A": [4.844, 4.844, 9.208], "face": "(11-20)", "cells_in_the_ending": 1, "outer_planes_before_relaxing": "Ba₂Ag₂Sb₂, Ba₂Ag₂Sb₂ at 2.4 Å", "hse06_gap_eV": 0.35, "spin_orbit_coupling_included": true, "bare_ionisation_energy_eV": 3.17, "bare_electron_affinity_eV": 2.82}, "fit": "1 cell of BaAgSb(11-20) on 2 of RuAs₂(101), with [0001] along [1-1-1], in 76.8 Å² and 168 atoms; the film is strained by +4.4% and −4.9% in the plane and +0.2% along its normal", "values": {"valence_offset_eV": 0.63, "conduction_offset_eV": -0.01, "work_of_separation_J_per_m2": 1.66, "shortest_distance_across_A": 2.53, "interface_dipole_eV": -1.5, "alignment": "between types I and II, as the two conduction edges are nearly level"}, "standard_errors": {}, "definitions": {"valence_offset_eV": "The film's valence edge less the substrate's.", "conduction_offset_eV": "The film's conduction edge less the substrate's.", "work_of_separation_J_per_m2": "The energy to part the interface into two relaxed slabs, with the film still strained.", "shortest_distance_across_A": "The shortest distance between an atom of the substrate and one of the film.", "interface_dipole_eV": "How far joining raises the film's levels against the substrate's, from where a common vacuum level puts them."}, "search": ["the learned potential PET-MAD, with D3's dispersion, relaxed 32 placings, and has a work of separation of 1.53 J/m² for this one", "RuAs₂ ends, before relaxing and in one cell of its face, in As₂, Ru₂ at 0.4 Å, As₂ at 0.9 Å, As₂ at 2.6 Å", "BaAgSb ends, before relaxing and in one cell of its face, in Ba₂Ag₂Sb₂, Ba₂Ag₂Sb₂ at 2.4 Å"], "other_endings": [], "bonding": "shortest distance across 2.53 Å (Ag–As, the film's atom first); contacts within 1.17 times their covalent radii and 0.7 Å of both atoms' shortest: Ag–As 2.6 per nm² at 2.53–2.96 Å, Sb–As 2.6 per nm² at 2.70–2.82 Å, Ag–Ru 2.6 per nm² at 2.76–3.07 Å, Sb–Ru 2.6 per nm² at 2.82–2.95 Å, Ba–As 6.5 per nm² at 3.17–3.43 Å, Ba–Ru 2.6 per nm² at 3.42–3.43 Å", "structure": {"cell_A": [[6.193, 6.197, 0.0], [-6.193, 6.197, 0.0], [0.0, 0.0, 60.48]], "symbols": "As As Ru Ru As As As As Ru Ru As As As As Ru Ru As As As As Ru Ru As As As As Ru Ru As As As As Ru Ru As As As As Ru Ru As As As As Ru Ru As As As As Ru Ru As As As As Ru Ru As As As As Ru Ru As As As As Ru Ru As As As As Ru Ru As As As As Ru Ru As As As As Ru Ru As As As As Ru Ru As As As As Ru Ru As As As As Ru Ru As As Ba Ba Ag Ag Sb Sb Ba Ba Ag Ag Sb Sb Ba Ba Ag Ag Sb Sb Ba Ba Ag Ag Sb Sb Ba Ba Ag Ag Sb Sb Ba Ba Ag Ag Sb Sb Ba Ba Ag Ag Sb Sb Ba Ba Ag Ag Sb Sb Ba Ba Ag Ag Sb Sb Ba Ba Ag Ag Sb Sb", "substrate_atoms": 108, "positions_from_the_learned_potential_A": [[2.25, 4.58, 7.34], [0.85, 1.48, 7.35], [0.07, 5.45, 7.82], [-3.16, 8.54, 7.82], [3.94, 6.29, 7.93], [-0.84, 9.39, 7.93], [2.27, 3.12, 9.91], [-5.36, 6.22, 9.91], [-0.01, 3.92, 10.34], [-3.08, 7.02, 10.34], [3.94, 4.77, 10.74], [-0.84, 7.86, 10.74], [-3.92, 7.85, 12.49], [0.83, 4.76, 12.49], [0.0, 2.47, 12.94], [3.1, 5.57, 12.94], [-2.27, 9.48, 13.38], [-0.83, 6.38, 13.38], [-3.92, 6.41, 15.11], [0.83, 3.31, 15.11], [0.0, 1.02, 15.56], [3.1, 4.12, 15.56], [-2.27, 8.03, 16.0], [-0.83, 11.13, 16.0], [2.27, 4.97, 17.73], [0.83, 1.87, 17.73], [-0.0, 5.78, 18.18], [-3.1, 8.88, 18.18], [-2.27, 6.59, 18.62], [-0.83, 9.69, 18.62], [2.27, 3.52, 20.35], [-5.37, 6.62, 20.35], [0.0, 4.33, 20.8], [-3.1, 7.43, 20.8], [3.92, 5.14, 21.24], [-0.83, 8.24, 21.24], [-3.92, 8.28, 22.97], [0.83, 5.18, 22.97], [-0.0, 2.89, 23.42], [3.1, 5.99, 23.42], [-2.27, 9.9, 23.86], [-0.83, 6.8, 23.86], [-3.93, 6.82, 25.58], [0.82, 3.72, 25.6], [0.01, 1.45, 26.02], [3.08, 4.55, 26.0], [-2.27, 8.45, 26.44], [-0.83, 11.55, 26.42], [2.24, 5.26, 28.27], [0.86, 2.15, 28.31], [-0.04, 12.33, 28.54], [-3.07, 9.24, 28.51], [-2.32, 7.01, 29.09], [-0.9, 10.1, 29.01], [-3.95, 4.58, 7.34], [0.85, 7.68, 7.35], [0.07, 11.64, 7.82], [3.03, 8.54, 7.82], [-2.25, 6.29, 7.93], [-0.84, 3.19, 7.93], [2.27, 9.32, 9.91], [0.83, 6.22, 9.91], [-0.01, 10.12, 10.34], [3.11, 7.02, 10.34], [-2.25, 4.77, 10.74], [-0.84, 1.67, 10.74], [2.27, 7.85, 12.49], [0.83, 10.95, 12.49], [0.0, 8.66, 12.94], [-3.1, 5.57, 12.94], [-2.27, 3.28, 13.38], [5.37, 6.38, 13.38], [2.27, 6.41, 15.11], [0.83, 9.51, 15.11], [-0.0, 7.22, 15.56], [-3.1, 4.12, 15.56], [3.92, 8.03, 16.0], [-0.83, 4.93, 16.0], [-3.92, 4.97, 17.73], [0.83, 8.07, 17.73], [-0.0, 11.97, 18.18], [3.1, 8.88, 18.18], [3.92, 6.59, 18.62], [-0.83, 3.49, 18.62], [2.27, 9.72, 20.35], [0.83, 6.62, 20.35], [0.0, 10.53, 20.8], [3.1, 7.43, 20.8], [-2.27, 5.14, 21.24], [-0.83, 2.04, 21.24], [2.27, 8.28, 22.97], [0.83, 11.37, 22.97], [-0.0, 9.09, 23.42], [-3.1, 5.99, 23.42], [-2.27, 3.7, 23.86], [5.37, 6.8, 23.86], [2.26, 6.82, 25.6], [0.84, 9.91, 25.58], [0.01, 7.64, 26.06], [-3.11, 4.55, 26.03], [3.92, 8.46, 26.46], [-0.83, 5.36, 26.5], [-3.96, 5.27, 28.27], [0.87, 8.35, 28.32], [-0.03, 6.1, 28.67], [3.11, 9.21, 28.61], [3.9, 6.95, 28.92], [-0.84, 3.79, 29.05], [-0.08, 2.01, 53.0], [3.03, 5.1, 53.0], [-0.84, 5.91, 52.76], [0.72, 10.52, 52.77], [2.62, 8.58, 53.13], [-2.78, 7.81, 53.14], [-3.17, 5.1, 50.64], [-0.07, 8.21, 50.63], [-3.63, 8.67, 50.64], [3.49, 7.74, 50.63], [5.58, 5.65, 50.68], [0.47, 4.56, 50.68], [-0.07, 2.01, 48.21], [3.03, 5.11, 48.21], [-0.59, 5.62, 48.21], [0.45, 10.78, 48.21], [2.51, 8.72, 48.21], [-2.65, 7.69, 48.21], [-3.17, 5.11, 45.78], [-0.07, 8.2, 45.78], [2.51, 2.52, 45.78], [3.54, 7.69, 45.78], [5.6, 5.62, 45.78], [0.45, 4.59, 45.78], [-0.07, 2.01, 43.36], [3.03, 5.11, 43.36], [-0.59, 5.62, 43.36], [0.45, 10.78, 43.36], [2.51, 8.72, 43.36], [-2.65, 7.69, 43.36], [-3.17, 5.11, 40.93], [-0.07, 8.2, 40.93], [2.51, 2.52, 40.93], [3.54, 7.69, 40.93], [5.6, 5.62, 40.93], [0.45, 4.59, 40.93], [-0.07, 2.01, 38.5], [3.03, 5.11, 38.5], [-0.59, 5.62, 38.5], [0.45, 10.78, 38.5], [2.51, 8.72, 38.5], [-2.65, 7.69, 38.5], [-3.17, 5.11, 36.07], [-0.07, 8.2, 36.07], [2.51, 2.52, 36.07], [3.54, 7.69, 36.07], [5.6, 5.62, 36.07], [0.45, 4.59, 36.07], [-0.06, 2.05, 33.61], [3.07, 5.09, 33.63], [-0.61, 5.59, 33.66], [0.52, 10.8, 33.69], [2.52, 8.69, 33.7], [-2.72, 7.69, 33.67], [-3.16, 5.03, 31.39], [-0.12, 8.17, 31.44], [-3.58, 8.74, 31.18], [3.41, 7.78, 31.25], [-0.55, 11.84, 31.23], [0.55, 4.73, 31.16]], "relaxed_positions_A": [[2.25, 4.58, 7.34], [0.85, 1.48, 7.35], [0.07, 5.45, 7.82], [-3.16, 8.54, 7.82], [3.94, 6.29, 7.93], [-0.84, 9.39, 7.93], [2.27, 3.12, 9.91], [-5.36, 6.22, 9.91], [-0.01, 3.92, 10.34], [-3.08, 7.02, 10.34], [3.94, 4.77, 10.74], [-0.84, 7.86, 10.74], [-3.92, 7.85, 12.49], [0.83, 4.76, 12.49], [0.0, 2.47, 12.94], [3.1, 5.57, 12.94], [-2.27, 9.48, 13.38], [-0.83, 6.38, 13.38], [-3.92, 6.41, 15.11], [0.83, 3.31, 15.11], [0.0, 1.02, 15.56], [3.1, 4.12, 15.56], [-2.27, 8.03, 16.0], [-0.83, 11.13, 16.0], [2.27, 4.97, 17.73], [0.83, 1.87, 17.73], [0.0, 5.78, 18.18], [-3.1, 8.88, 18.18], [-2.27, 6.59, 18.62], [-0.83, 9.69, 18.62], [2.27, 3.52, 20.35], [-5.37, 6.62, 20.35], [0.0, 4.33, 20.8], [-3.1, 7.43, 20.8], [3.92, 5.14, 21.24], [-0.83, 8.24, 21.24], [-3.92, 8.28, 22.97], [0.83, 5.18, 22.97], [0.0, 2.89, 23.42], [3.1, 5.99, 23.42], [-2.27, 9.9, 23.86], [-0.83, 6.8, 23.86], [-3.93, 6.82, 25.58], [0.82, 3.72, 25.6], [0.01, 1.45, 26.02], [3.08, 4.55, 26.01], [-2.27, 8.45, 26.42], [-0.83, 11.54, 26.41], [2.22, 5.24, 28.27], [0.86, 2.14, 28.28], [-0.05, 12.32, 28.52], [-3.07, 9.22, 28.52], [-2.32, 7.02, 29.08], [-0.89, 10.11, 29.0], [-3.95, 4.58, 7.34], [0.85, 7.68, 7.35], [0.07, 11.64, 7.82], [3.03, 8.54, 7.82], [-2.25, 6.29, 7.93], [-0.84, 3.19, 7.93], [2.27, 9.32, 9.91], [0.83, 6.22, 9.91], [-0.01, 10.12, 10.34], [3.11, 7.02, 10.34], [-2.25, 4.77, 10.74], [-0.84, 1.67, 10.74], [2.27, 7.85, 12.49], [0.83, 10.95, 12.49], [0.0, 8.66, 12.94], [-3.1, 5.57, 12.94], [-2.27, 3.28, 13.38], [5.37, 6.38, 13.38], [2.27, 6.41, 15.11], [0.83, 9.51, 15.11], [0.0, 7.22, 15.56], [-3.1, 4.12, 15.56], [3.92, 8.03, 16.0], [-0.83, 4.93, 16.0], [-3.92, 4.97, 17.73], [0.83, 8.07, 17.73], [0.0, 11.97, 18.18], [3.1, 8.88, 18.18], [3.92, 6.59, 18.62], [-0.83, 3.49, 18.62], [2.27, 9.72, 20.35], [0.83, 6.62, 20.35], [0.0, 10.53, 20.8], [3.1, 7.43, 20.8], [-2.27, 5.14, 21.24], [-0.83, 2.04, 21.24], [2.27, 8.28, 22.97], [0.83, 11.37, 22.97], [0.0, 9.09, 23.42], [-3.1, 5.99, 23.42], [-2.27, 3.7, 23.86], [5.37, 6.8, 23.86], [2.27, 6.82, 25.59], [0.84, 9.92, 25.59], [0.01, 7.65, 26.07], [-3.1, 4.55, 26.05], [3.93, 8.46, 26.44], [-0.84, 5.36, 26.49], [-3.98, 5.26, 28.28], [0.9, 8.32, 28.31], [-0.04, 6.09, 28.66], [3.13, 9.19, 28.61], [3.88, 6.95, 28.91], [-0.82, 3.79, 29.02], [-0.06, 1.96, 53.01], [3.04, 5.05, 53.02], [-0.83, 5.86, 52.77], [0.73, 10.47, 52.78], [2.63, 8.53, 53.14], [-2.77, 7.76, 53.15], [-3.16, 5.06, 50.65], [-0.06, 8.16, 50.64], [-3.62, 8.62, 50.65], [3.5, 7.69, 50.64], [5.59, 5.6, 50.69], [0.48, 4.51, 50.69], [-0.06, 1.96, 48.22], [3.04, 5.06, 48.22], [-0.58, 5.57, 48.22], [0.46, 10.74, 48.22], [2.52, 8.67, 48.22], [-2.64, 7.64, 48.22], [-3.15, 5.06, 45.8], [-0.06, 8.15, 45.8], [2.52, 2.47, 45.79], [3.56, 7.64, 45.79], [5.62, 5.58, 45.79], [0.46, 4.54, 45.79], [-0.06, 1.96, 43.37], [3.04, 5.06, 43.37], [-0.58, 5.57, 43.37], [0.46, 10.74, 43.37], [2.52, 8.67, 43.37], [-2.64, 7.64, 43.37], [-3.15, 5.06, 40.94], [-0.06, 8.15, 40.94], [2.52, 2.47, 40.94], [3.56, 7.64, 40.94], [5.62, 5.58, 40.94], [0.46, 4.54, 40.94], [-0.06, 1.96, 38.51], [3.04, 5.06, 38.51], [-0.58, 5.57, 38.51], [0.46, 10.74, 38.51], [2.52, 8.67, 38.51], [-2.64, 7.64, 38.51], [-3.15, 5.06, 36.09], [-0.06, 8.15, 36.09], [2.52, 2.47, 36.09], [3.56, 7.64, 36.09], [5.62, 5.58, 36.08], [0.46, 4.54, 36.09], [-0.04, 1.99, 33.6], [3.06, 5.04, 33.64], [-0.61, 5.56, 33.66], [0.51, 10.74, 33.69], [2.55, 8.64, 33.72], [-2.69, 7.65, 33.68], [-3.16, 5.01, 31.37], [-0.06, 8.15, 31.4], [-3.61, 8.67, 31.17], [3.46, 7.72, 31.27], [-0.57, 11.78, 31.25], [0.56, 4.68, 31.17]], "largest_force_eV_per_A": 0.052}, "notes_on_the_results": {"warnings": ["Alone, the slab of RuAs₂ has states deep in its gap, as a face that isn't fully reconstructed does. Its bare levels, the dipole and the work may therefore be far from a real surface's.", "The joined cell has next to no gap in r²SCAN, so the offsets depend on how the states there are filled."]}, "run_times": ["structure search with the learned potential PET-MAD and D3 (168 atoms): 219 s on 16 vCPUs (AMD EPYC).", "r²SCAN+rVV10 potentials and edges of a bulk crystal in our DFT code, 2 runs (6 atoms): 6 to 9 s each on 16 vCPUs (AMD EPYC).", "HSE06 band edges of a bulk crystal in our DFT code, 2 runs (6 atoms): 8 to 11 s each on 16 vCPUs (AMD EPYC).", "r²SCAN+rVV10 relaxation of a slab in our DFT code, 3 runs (60 to 168 atoms): 54 to 806 s each on 16 vCPUs (AMD EPYC).", "r²SCAN+rVV10 single point of a slab in our DFT code (168 atoms): 695 s on 60 vCPUs (AMD EPYC).", "r²SCAN+rVV10 single point of a slab in our DFT code, 2 runs (60 to 108 atoms): 73 to 426 s each on 16 vCPUs (AMD EPYC, Intel Xeon)."]}